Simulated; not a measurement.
{"formula": "Ga2GeO4F2", "space_group": "Pnma", "property": "dielectric response", "method": {"name": "r²SCAN perturbation theory, at 0 K", "program": "dft", "known_error": "In our tests against measurements, in r²SCAN, electronic permittivities of main-group and closed-shell compounds were typically 4% too high (65 crystals), and static ones under 20 were 4% off (85, mostly measured at room temperature)."}, "notes": ["The indices and the reflectance, at normal incidence, hold well below the gap and above the vibrations, and the polarisability is by Clausius and Mossotti's relation. A single permittivity is a mean over directions, and the single index and the reflectance follow from the mean electronic permittivity. The principal indices are listed lowest first, and the birefringence is their spread.", "Tensors have x along a and y in the plane of a and b, and a Born tensor is that of the atom at its site's listed position, with a row for each direction of the field. An element's sites are numbered in the structure's order.", "The listed frequencies are harmonic, at Γ and transverse, with each degenerate set given once. Stability away from Γ wasn't calculated.", "The remaining notes are on the crystal's structure and ground state.", "The gap in r²SCAN is typically 20 to 30% too narrow, by our tests."], "values": {"static_permittivity": 8.23, "electronic_permittivity": 3.14, "ionic_permittivity": 5.09, "refractive_index": 1.77, "principal_refractive_indices": [1.76, 1.772, 1.783], "birefringence": 0.023, "reflectance_below_the_gap": 0.077, "electronic_polarisability_Å3_per_formula_unit": 9.76, "static_permittivity_tensor": [[8.44, 0, 0], [0, 7.8, 0], [0, 0, 8.46]], "electronic_permittivity_tensor": [[3.14, 0, 0], [0, 3.18, 0], [0, 0, 3.1]], "born_charges_e": [{"site": "Ga", "mean": 3.3, "tensor": [[3.31, 0.13, 0.07], [0.06, 3.42, -0.25], [-0.1, 0.23, 3.18]]}, {"site": "Ge", "mean": 3.47, "tensor": [[3.51, 0, 0.15], [0, 3.3, 0], [-0.19, 0, 3.59]]}, {"site": "O1", "mean": -1.94, "tensor": [[-1.67, 0, 0.78], [0, -1.85, 0], [0.81, 0, -2.31]]}, {"site": "O2", "mean": -1.89, "tensor": [[-2.71, 0, 0.46], [0, -1.68, 0], [0.53, 0, -1.28]]}, {"site": "O3", "mean": -1.91, "tensor": [[-1.6, 0.08, -0.37], [0.07, -2.22, -0.61], [-0.38, -0.55, -1.91]]}, {"site": "F", "mean": -1.21, "tensor": [[-1.28, -0.23, 0.45], [-0.23, -1.08, 0.25], [0.43, 0.23, -1.27]]}], "infrared_active_frequencies_cm-1": [116, 139, 143, 177, 180, 195, 213, 223, 227, 252, 273, 277, 278, 290, 295, 299, 325, 331, 353, 355, 359, 378, 392, 408, 438, 493, 499, 504, 531, 588, 595, 605, 695, 701, 701, 772, 794, 829, 831], "permittivity_that_each_adds": [0.04, 0.03, 0.17, 0.03, 0.2, 0.27, 0.03, 0.03, 0.27, 0.12, 0.27, 0.55, 0.35, 0.15, 0.02, 0.0, 0.31, 0.03, 0.01, 0.51, 0.09, 0.0, 0.03, 0.0, 0.03, 0.03, 0.27, 0.34, 0.18, 0.02, 0.06, 0.0, 0.21, 0.19, 0.23, 0.01, 0.0, 0.02, 0.0], "other_optical_frequencies_cm-1": [110, 112, 120, 121, 124, 138, 159, 162, 166, 168, 180, 182, 183, 186, 187, 189, 197, 210, 219, 223, 233, 242, 249, 257, 259, 276, 280, 305, 323, 330, 334, 336, 340, 344, 356, 361, 371, 374, 375, 381, 400, 415, 430, 443, 481, 484, 491, 516, 519, 523, 523, 532, 555, 582, 589, 594, 604, 695, 702, 755, 794, 818, 822, 828, 841, 846], "highest_polar_longitudinal_frequency_cm-1": 856}, "structure": {"cell": {"a": 9.227, "b": 8.778, "c": 4.855}, "sites": [["Ga", "8d", 0.1292, 0.0833, 0.0976], ["Ge", "4c", 0.4383, 0.25, 0.898], ["O", "4c", 0.0289, 0.25, 0.2835], ["O", "4c", 0.2493, 0.25, 0.9553], ["O", "8d", 0.0084, 0.5866, 0.2131], ["F", "8d", 0.25, 0.5611, 0.9136]], "relaxed_in": "r²SCAN", "starting_structure": "a guess, made by putting other elements into another crystal's structure, and relaxing or resizing it with learned potentials"}, "ground_state": {"method": "r²SCAN", "program": "dft", "energy_above_hull_meV_per_atom": 0, "magnetic_order": "none"}, "notes_on_the_results": {"notes": ["Of the 5.09 that the ions add to the mean permittivity, 0.55 comes from the vibration at 277 cm⁻¹ (kinetic energy 38% Ga, 26% O, 22% F and 13% Ge) and 0.51 from that at 355 cm⁻¹ (48% O, 32% Ga and 19% Ge). The lowest vibration that adds 0.1 or more is at 143 cm⁻¹ (80% F and 15% O), and adds 0.17. The polar vibrations' mean frequency, weighted by what each adds and taken over inverse squares, is 286 cm⁻¹. That leaves out those under 143 cm⁻¹, which together add only 0.07.", "The lowest optical vibration's kinetic energy is 54% F and 35% Ga, and the highest one's 88% O.", "The structure's symmetry forbids piezoelectricity."]}, "run_times": {"this_property": ["r²SCAN DFPT Γ-point phonons, permittivity and Born charges with their ground state (36 atoms, 24 k-points, further k-points of its own for the field's response): 83 s on 16 vCPUs (AMD EPYC)."]}}